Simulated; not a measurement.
{"property": "migration barrier, by several methods", "host": "AlAs", "host_structure": "zinc-blende", "defect": "interstitial P", "charge": -1, "unpaired_electrons": 0, "definition": "The highest point of the lowest path that was found on which the guest can travel without end in at least one direction, counted from the defect's lowest form (a form is a relaxed local minimum), at a fixed charge and spin. As for diffusion in equilibrium, the path needn't pass through that form, though a guest that starts there has to get out of it first. The guest may take a host atom's site while that atom stays beside it (within 3.3 Å for the lowest form, unless the path has a lower one, and about 4.7 Å on the way, or 0.3 Å more in the larger cell). It leaves out the energy to form the defect, and any trapping at others. That path is r²SCAN's, for travel in all three dimensions. A rough first look in r²SCAN tried the charges +3, +1, 0 and −1. This one was taken as the lowest of those over part of the gap. It needn't be the stable one at a given Fermi level.", "in_every_method": "The structures are r²SCAN's, in fixed supercells on the host's r²SCAN lattice, and the other methods' values are at those. A method shares the doubts of those that it builds on. There is no zero-point, thermal or spin–orbit term, and the two functionals have no added dispersion term. The values are for supercells with no spin polarisation, and a state with opposite moments on two parts of the defect can be lower. A charged cell has a uniform background, and no correction, which would nearly cancel in a barrier.", "check_against_measurements": "The measured barriers were of guests and vacancies, mostly in silicon, all under 2.1 eV, and none of a halogen. RPA+ and CCSD(T) came no nearer than r²SCAN. The search can miss a lower form or path, which no later method would mend, and a measured barrier can include trapping or be along a harder direction.", "methods": [{"method": "r²SCAN", "program": "dft", "how": "Plane-wave PAW DFT, on the host's r²SCAN lattice, with the supercell fixed and all atoms free. Forms were relaxed from many starts and joined by climbing-image elastic bands, in r²SCAN at 420 eV, in 64 sites with 2×2×2 k-points. The search then went on from its low forms and hops in 216 sites with one mean-value k-point. In all it took 123 relaxations and 70 bands in r²SCAN. r²SCAN's barrier is from single points on the deciding structures, at 520 eV with 2×2×2 k-points. Those runs were made earlier, and aren't among the times below.", "known_error": "It missed 20 measured barriers in covalent semiconductors by 0.11 eV on average (at worst 0.75 too low).", "barrier_eV": 1.02}, {"method": "HSE06", "program": "dft", "how": "r²SCAN's value, plus the change from r²SCAN to HSE06 in self-consistent single points, in 64 sites at 520 eV with 2×2×2 k-points.", "known_error": "It missed 20 measured barriers in covalent semiconductors by 0.14 eV on average (at worst 0.76 too low).", "barrier_eV": 1.04}, {"method": "RPA+ on r²SCAN's orbitals", "program": "dft", "how": "r²SCAN's value, plus the change from r²SCAN to exact exchange with random-phase correlation and a local short-range correction, evaluated once on r²SCAN's orbitals. That is for the whole cell of 64 sites at 500 eV, without the cores' correlation, at the one k-point (½, ½, 0).", "known_error": "It missed 19 measured barriers in covalent semiconductors by 0.11 eV on average (at worst 0.78 too low). Another k-point moved its change by up to 0.24 eV in a test with a small gap, and by 0.03 or less in four others.", "barrier_eV": 1.02, "each_run_with_its_scf": ["18.6 minutes on 32 vCPUs, with 19 GiB", "14.8 minutes on 32 vCPUs, with 19 GiB"]}, {"method": "RPA+ on HSE06's orbitals", "program": "dft", "how": "HSE06's value, plus the change from HSE06 to exact exchange with random-phase correlation and a local short-range correction, evaluated once on HSE06's orbitals. That is for the whole cell of 64 sites at 500 eV, without the cores' correlation, at the one k-point (½, ½, 0).", "known_error": "It missed 20 measured barriers in covalent semiconductors by 0.11 eV on average (at worst 0.77 too low). Other k-points moved its change by up to 0.05 eV in five hops in Si and Ge.", "barrier_eV": 1.0, "each_run_with_its_scf": ["17.3 minutes on 32 vCPUs, with 25 GiB", "20.4 minutes on 32 vCPUs, with 25 GiB"]}, {"method": "CCSD(T) embedded in RPA+", "program": "dft", "how": "The value in RPA+ on HSE06's orbitals, plus the change when coupled cluster with singles, doubles and perturbative triples replaces it for 78 electrons on and around 1 P, 4 Al and 4 As, in the same cell and at the same k-point. It keeps about 8 to 11 virtual natural orbitals for each occupied one, with an MP2 correction for more. The rest of the crystal stays in RPA+.", "known_error": "It missed 20 measured barriers in covalent semiconductors by 0.11 eV on average (at worst 0.73 too low). A larger region or more virtual orbitals moved it by up to 0.03 eV in five simple closed-shell hops.", "barrier_eV": 1.02, "each_run_with_its_scf_and_rpa": ["69.2 minutes on 60 vCPUs, with 53 GiB", "56.1 minutes on 60 vCPUs, with 51 GiB"]}], "warnings_in_those_runs": {"correlation_precision": "With these settings, the correlated method runs partly below double precision."}, "structures": {"about": "r²SCAN's places in the smaller cell, in Å, of the atoms near the change, at the minimum and then at the saddle, where like atoms are paired by nearness. The saddle needn't lie beside the minimum, so the arrows needn't show a single hop, and an atom's periodic image may be nearer to the guest than the place that is shown. A star marks CCSD(T)'s region.", "unit_cell_ang": [[5.678, 0.0, 0.0], [0.0, 5.678, 0.0], [0.0, 0.0, 5.678]], "supercell_ang": [[0.0, -11.356, 0.0], [-11.356, 0.0, 0.0], [0.0, 0.0, -11.356]], "atoms": ["P* 0.00 0.00 0.00 → -0.48 0.01 -0.47", "Al* -0.81 1.93 -0.81 → -0.41 2.17 -0.41", "As* 1.64 0.03 1.64 → 1.33 0.21 1.33", "Al* 2.44 2.05 2.44 → 2.39 1.99 2.39", "As* 0.79 3.26 -2.08 → 0.85 3.33 -2.08", "As* -2.08 3.26 0.79 → -2.08 3.33 0.85", "Al* 2.11 -1.03 -0.59 → 2.02 -0.97 -0.66", "Al* -0.59 -1.03 2.11 → -0.66 -0.97 2.02", "As* -2.17 0.38 -2.17 → -2.25 0.18 -2.25", "As 3.76 0.40 3.76 → 3.71 0.41 3.71", "Al -3.46 -1.06 -0.63 → -3.52 -1.12 -0.68", "Al -0.64 -1.06 -3.46 → -0.68 -1.12 -3.52", "As -2.10 -2.53 0.81 → -2.11 -2.54 0.79", "As 0.81 -2.53 -2.09 → 0.79 -2.54 -2.11"]}, "run_times": ["r²SCAN single point, in the DFT code, 2 runs (65 atoms): 25 s each on 16 vCPUs (AMD EPYC).", "HSE06 single point, in the DFT code, 2 runs (65 atoms): 138 to 139 s each on 16 vCPUs (AMD EPYC).", "RPA+ single point on r²SCAN's orbitals, in the DFT code, 2 runs (65 atoms): 887 to 1,120 s each on 32 vCPUs (AMD EPYC, Intel Xeon).", "RPA+ single point on HSE06's orbitals, in the DFT code, 2 runs (65 atoms): 1,037 to 1,228 s each on 32 vCPUs (AMD EPYC).", "CCSD(T) within RPA+ single point on HSE06's orbitals, in the DFT code, with no result, 2 runs (65 atoms): 1,791 to 1,917 s each on 32 vCPUs (AMD EPYC).", "CCSD(T) within RPA+ single point on HSE06's orbitals, in the DFT code, 2 runs (65 atoms): 3,365 to 4,151 s each on 60 vCPUs (AMD EPYC, Intel Xeon)."]}